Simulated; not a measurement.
{"material": "P4₂/mnm SnO₂(101) on P2₁/c Bi₂O₃(010)", "family": "junctions of semiconductors and insulators", "design": {"substrate": "Bi2O3", "film": "SnO2", "fit": 1}, "method": "One abrupt interface between two stoichiometric slabs in vacuum, at 0 K, with the film strained to the substrate. Indices are on the axes of each space group's standard setting. Each crystal was relaxed beforehand in r²SCAN+rVV10 in VASP. The learned potential PET-MAD ranked its faces and endings, and with D3 chose the arrangement, and but for magnetic metals and some other magnets set the film's thinning and inner displacements and each slab's far face, which DFT holds as they are. r²SCAN+rVV10 in our DFT code (PAW, 480 eV, dipole correction) relaxed up to 6 Å on each side of the interface, and the same atoms of each slab alone, for up to three pairs of endings. The values are those of the pair with the highest work of separation less the cost of its two cuts, which is the potential's less what the bare slabs gain in DFT. Band edges are those of the unstrained bulk crystals in HSE06, plus any spin–orbit shift, lined up by the atoms' potentials in each slab's middle, and followed to the interface along any field there. The spin–orbit shifts of Bi₂O₃ are HSE06's own, on that build. They're how far the whole zone's edges move, against the mean potential, when the coupling is turned on. The spin–orbit shifts of SnO₂ are from r²SCAN in VASP.", "check_against_measurements": {"summary": "The valence offsets were compared with published measurements on 103 pairs, whatever face was measured, and the conduction offsets on 40, many of them derived from measured gaps. They were 0.91 and 0.93 eV off (root mean square). Half of the valence offsets were within 0.38 eV, but 19 missed by over 1 eV, and the worst by 3.9 eV. Sorted afterwards, those with a face that is said to be made neutral by a partly filled plane, or with a warning of a field, did no better than predicting no change, and those with a gap of over 6 eV were about 1.2 eV off. The work and the dipole are unchecked. About a fifth of the library was added after this comparison: most of its magnets, ordered alloys and semimetals, every crystal of over 24 atoms, and those with Pr, Nd or a noble gas.", "properties": {"valence offset": {"bar": "missed, with a mean error in a change of 0.92 eV, against a bar of 0.35 and 1.76 for predicting no change", "least_change_taken_as_resolved": "0.95 eV"}, "conduction offset": {"bar": "missed, with a mean error in a change of 0.70 eV, against a bar of 0.35 and 1.42 for predicting no change", "least_change_taken_as_resolved": "0.95 eV"}}}, "warnings": ["Nothing tests how far the two crystals would react in time, or whether this interface could be grown. Other faces, endings or oxygen contents can give very different values."], "caution": "Some of these results are doubtful; see the notes after them.", "substrate": {"formula": "Bi2O3", "space_group": "P2_1/c", "lattice_lengths_A": [5.869, 8.058, 7.445], "face": "(010)", "cells_in_the_ending": 1, "outer_planes_before_relaxing": "BiO, BiO₂ at 1.3 Å, BiO₂ at 2.0 Å", "on_the_relaxed_bare_face": "each element's outermost atom lies at a depth of 0.0 Å for O and 0.1 Å for Bi", "hse06_gap_eV": 2.94, "r2scan_rvv10_gap_without_spin_orbit_coupling_eV": 2.6, "spin_orbit_coupling_included": true, "bare_ionisation_energy_eV": 5.73, "bare_electron_affinity_eV": 2.79}, "film": {"formula": "SnO2", "space_group": "P4_2/mnm", "lattice_lengths_A": [4.752, 4.752, 3.205], "face": "(101)", "cells_in_the_ending": 1, "outer_planes_before_relaxing": "O₂, Sn₂ at 0.8 Å, O₂ at 1.6 Å, O₂ at 2.7 Å", "on_the_relaxed_bare_face": "each element's outermost atom lies at a depth of 0.0 Å for O and 0.9 Å for Sn", "note": "The lattice lengths are the unstrained crystal's, and the bare levels the strained film's.", "hse06_gap_eV": 2.85, "r2scan_rvv10_gap_without_spin_orbit_coupling_eV": 1.75, "spin_orbit_coupling_included": true, "bare_ionisation_energy_eV": 8.74, "bare_electron_affinity_eV": 5.89}, "fit": "3 cells of SnO₂(101) on 2 of Bi₂O₃(010), with [10-1] along [100], in 80.6 Å² and 226 atoms; the film is strained by +2.4% and −3.7% in the plane and +0.7% along its normal", "values": {"valence_offset_eV": -1.64, "conduction_offset_eV": -1.72, "work_of_separation_J_per_m2": 1.08, "shortest_distance_across_A": 1.97, "interface_dipole_eV": 1.37, "alignment": "staggered (type II), with the lower conduction edge in SnO₂ and the higher valence edge in Bi₂O₃"}, "standard_errors": {}, "definitions": {"valence_offset_eV": "The film's valence edge less the substrate's.", "conduction_offset_eV": "The film's conduction edge less the substrate's.", "work_of_separation_J_per_m2": "The energy to part the interface into two relaxed slabs, with the film still strained.", "shortest_distance_across_A": "The shortest distance between an atom of the substrate and one of the film.", "interface_dipole_eV": "How far joining raises the film's levels against the substrate's, from where a common vacuum level puts them."}, "search": ["the learned potential PET-MAD, with D3's dispersion, relaxed 32 placings, and has a work of separation of 1.05 J/m² for this one", "Bi₂O₃ ends, before relaxing and in one cell of its face, in BiO, BiO₂ at 1.3 Å, BiO₂ at 2.0 Å", "SnO₂ ends, before relaxing and in one cell of its face, in O₂, Sn₂ at 0.8 Å, O₂ at 1.6 Å, O₂ at 2.7 Å"], "other_endings": [], "bonding": "shortest distance across 1.97 Å (Sn–O, the film's atom first); contacts within 1.17 times their covalent radii and 0.7 Å of both atoms' shortest: Sn–O 2.5 per nm² at 1.97–2.01 Å, O–Bi 2.5 per nm² at 2.40–2.49 Å", "structure": {"cell_A": [[5.869, 0.0, 0.0], [-0.127, 13.738, 0.0], [0.0, 0.0, 51.84]], "symbols": "O Bi O Bi O O Bi O Bi O O Bi O Bi O O Bi O Bi O O Bi O Bi O O Bi O Bi O O Bi O Bi O O Bi O Bi O O Bi O Bi O O Bi O Bi O O Bi O Bi O O Bi O Bi O O Bi O Bi O O Bi O Bi O O Bi O Bi O O Bi O Bi O O Bi O Bi O O Bi O Bi O O Bi O Bi O O Bi O Bi O O O Sn Sn O O O O Sn Sn O O O O Sn Sn O O O O Sn Sn O O O O Sn Sn O O O O Sn Sn O O O O Sn Sn O O O O Sn Sn O O O O Sn Sn O O O O Sn Sn O O O O Sn Sn O O O O Sn Sn O O O O Sn Sn O O O O Sn Sn O O O O Sn Sn O O O O Sn Sn O O O O Sn Sn O O O O Sn Sn O O O O Sn Sn O O O O Sn Sn O O O O Sn Sn O O", "substrate_atoms": 100, "positions_from_the_learned_potential_A": [[0.53, 4.81, 6.74], [2.36, 5.8, 6.8], [3.38, 4.24, 7.79], [3.43, 1.82, 7.93], [1.5, 0.03, 8.08], [1.58, 6.76, 8.54], [5.34, 4.85, 8.57], [5.31, 2.51, 8.68], [0.52, 0.86, 9.75], [2.51, 2.02, 9.8], [3.86, 5.47, 10.76], [1.96, 4.39, 10.85], [0.96, 6.01, 11.95], [3.81, 1.53, 11.97], [0.05, 3.36, 12.08], [2.82, 3.51, 12.59], [4.93, 5.33, 12.71], [1.91, 0.86, 12.72], [0.92, 2.51, 13.84], [4.84, 1.42, 13.96], [0.41, 4.86, 14.75], [2.35, 5.94, 14.86], [3.35, 4.29, 15.98], [3.49, 1.9, 16.0], [1.38, 0.08, 16.11], [1.49, 6.79, 16.62], [5.25, 4.97, 16.74], [5.39, 2.58, 16.75], [0.52, 0.93, 17.87], [2.47, 2.01, 17.99], [3.9, 5.45, 18.77], [1.96, 4.36, 18.89], [0.96, 6.01, 20.01], [3.81, 1.53, 20.03], [0.05, 3.36, 20.14], [2.82, 3.51, 20.65], [4.94, 5.37, 20.75], [1.89, 0.86, 20.71], [0.93, 2.51, 21.9], [4.65, 1.6, 22.1], [0.52, 4.78, 22.81], [2.47, 5.92, 22.85], [3.6, 4.25, 23.84], [3.65, 1.93, 24.03], [1.2, 13.73, 23.97], [1.52, 6.69, 24.54], [5.45, 5.06, 24.72], [5.63, 2.42, 24.68], [0.34, 0.71, 25.85], [2.5, 0.19, 26.29], [3.4, 11.68, 6.74], [5.23, 12.67, 6.8], [0.39, 11.11, 7.79], [0.43, 8.69, 7.93], [4.37, 6.9, 8.08], [4.45, 13.62, 8.54], [2.34, 11.72, 8.57], [2.31, 9.38, 8.68], [3.39, 7.73, 9.75], [5.38, 8.89, 9.8], [0.86, 12.34, 10.76], [4.83, 11.26, 10.85], [3.83, 12.88, 11.95], [0.82, 8.4, 11.97], [2.92, 10.22, 12.08], [5.69, 10.38, 12.59], [1.93, 12.2, 12.71], [4.78, 7.73, 12.72], [3.79, 9.38, 13.84], [1.84, 8.29, 13.96], [3.28, 11.73, 14.75], [5.22, 12.81, 14.86], [0.35, 11.16, 15.98], [0.49, 8.77, 16.0], [4.26, 6.95, 16.11], [4.36, 13.66, 16.62], [2.25, 11.84, 16.74], [2.4, 9.44, 16.75], [3.39, 7.8, 17.87], [5.34, 8.88, 17.99], [0.9, 12.32, 18.77], [4.83, 11.23, 18.89], [3.83, 12.88, 20.01], [0.82, 8.4, 20.03], [2.92, 10.22, 20.14], [5.69, 10.38, 20.65], [1.97, 12.18, 20.78], [4.77, 7.69, 20.7], [3.72, 9.39, 21.95], [1.74, 8.36, 22.04], [3.33, 11.56, 22.72], [5.35, 12.65, 22.82], [0.34, 11.16, 24.06], [0.47, 8.94, 24.17], [4.28, 6.85, 24.11], [4.27, 13.54, 24.39], [2.45, 12.03, 24.86], [2.45, 9.46, 24.68], [3.23, 7.74, 25.8], [5.47, 8.46, 26.22], [4.76, 8.61, 45.09], [1.83, 9.16, 45.1], [3.45, 9.85, 44.2], [0.53, 7.94, 44.19], [2.28, 6.84, 43.47], [5.22, 6.34, 43.47], [0.73, 8.65, 42.31], [3.66, 9.12, 42.32], [5.32, 10.06, 41.56], [2.41, 7.7, 41.56], [4.08, 6.82, 40.73], [1.15, 6.35, 40.72], [2.52, 8.63, 39.7], [5.44, 9.12, 39.71], [1.25, 10.02, 38.89], [4.21, 7.73, 38.89], [0.02, 6.83, 38.07], [2.97, 6.34, 38.06], [4.35, 8.63, 37.03], [1.41, 9.12, 37.03], [3.08, 10.02, 36.21], [0.17, 7.73, 36.21], [1.86, 6.83, 35.39], [4.81, 6.34, 35.39], [0.32, 8.63, 34.35], [3.24, 9.12, 34.36], [4.92, 10.02, 33.53], [2.01, 7.73, 33.53], [3.69, 6.83, 32.72], [0.77, 6.34, 32.71], [2.17, 8.64, 31.68], [5.08, 9.08, 31.69], [0.86, 9.97, 30.87], [3.83, 7.75, 30.83], [5.48, 6.82, 29.97], [2.55, 6.35, 30.14], [3.91, 8.62, 28.88], [1.05, 9.1, 28.96], [2.69, 10.22, 28.25], [5.72, 7.65, 28.05], [1.5, 6.64, 27.37], [4.37, 6.12, 27.3], [4.8, 4.03, 45.09], [1.87, 4.58, 45.1], [3.49, 5.27, 44.2], [0.57, 3.36, 44.19], [2.32, 2.26, 43.47], [5.26, 1.76, 43.47], [0.77, 4.07, 42.31], [3.7, 4.54, 42.32], [5.37, 5.48, 41.56], [2.46, 3.12, 41.56], [4.12, 2.24, 40.73], [1.2, 1.77, 40.72], [2.56, 4.05, 39.7], [5.48, 4.54, 39.71], [1.29, 5.44, 38.89], [4.25, 3.15, 38.89], [0.07, 2.25, 38.07], [3.01, 1.76, 38.06], [4.39, 4.05, 37.03], [1.45, 4.54, 37.03], [3.13, 5.44, 36.21], [0.21, 3.15, 36.21], [1.9, 2.25, 35.39], [4.85, 1.76, 35.39], [0.36, 4.05, 34.35], [3.28, 4.54, 34.36], [4.96, 5.44, 33.53], [2.05, 3.15, 33.53], [3.74, 2.25, 32.72], [0.81, 1.76, 32.71], [2.14, 4.05, 31.68], [5.07, 4.55, 31.68], [0.86, 5.44, 30.88], [3.81, 3.14, 30.9], [5.49, 2.2, 30.14], [2.57, 1.78, 29.98], [4.0, 4.05, 29.06], [1.06, 4.5, 29.04], [2.78, 5.5, 28.35], [5.7, 3.05, 28.34], [1.34, 2.33, 27.27], [4.39, 1.96, 27.31], [4.71, 13.19, 45.09], [1.78, 13.74, 45.1], [3.53, 0.69, 44.2], [0.48, 12.52, 44.19], [2.23, 11.42, 43.47], [5.18, 10.92, 43.47], [0.69, 13.23, 42.31], [3.62, 13.7, 42.32], [5.41, 0.9, 41.56], [2.37, 12.28, 41.56], [4.04, 11.4, 40.73], [1.11, 10.93, 40.72], [2.47, 13.21, 39.7], [5.4, 13.7, 39.71], [1.33, 0.86, 38.89], [4.16, 12.31, 38.89], [-0.02, 11.41, 38.07], [2.93, 10.92, 38.06], [4.31, 13.21, 37.03], [1.36, 13.7, 37.03], [3.17, 0.86, 36.21], [0.13, 12.31, 36.21], [1.82, 11.41, 35.39], [4.76, 10.92, 35.39], [0.27, 13.21, 34.35], [3.2, 13.7, 34.36], [5.0, 0.86, 33.53], [1.96, 12.31, 33.53], [3.65, 11.41, 32.72], [0.73, 10.92, 32.71], [2.11, 13.24, 31.69], [5.05, 13.67, 31.7], [0.95, 0.82, 30.85], [3.77, 12.35, 30.87], [5.4, 11.31, 30.08], [2.48, 10.99, 30.09], [3.94, 13.23, 28.99], [0.91, 13.67, 28.94], [2.81, 0.93, 28.1], [5.6, 12.09, 28.24], [1.3, 11.32, 27.25], [4.18, 11.07, 27.22]], "relaxed_positions_A": [[0.53, 4.81, 6.74], [2.36, 5.8, 6.8], [3.38, 4.24, 7.79], [3.43, 1.82, 7.93], [1.5, 0.03, 8.08], [1.58, 6.76, 8.54], [5.34, 4.85, 8.57], [5.31, 2.51, 8.68], [0.52, 0.86, 9.75], [2.51, 2.02, 9.8], [3.86, 5.47, 10.76], [1.96, 4.39, 10.85], [0.96, 6.01, 11.95], [3.81, 1.53, 11.97], [0.05, 3.36, 12.08], [2.82, 3.51, 12.59], [4.93, 5.33, 12.71], [1.91, 0.86, 12.72], [0.92, 2.51, 13.84], [4.84, 1.42, 13.96], [0.41, 4.86, 14.75], [2.35, 5.94, 14.86], [3.35, 4.29, 15.98], [3.49, 1.9, 16.0], [1.38, 0.08, 16.11], [1.49, 6.79, 16.62], [5.25, 4.97, 16.74], [5.39, 2.58, 16.75], [0.52, 0.93, 17.87], [2.47, 2.01, 17.99], [3.9, 5.45, 18.77], [1.96, 4.36, 18.89], [0.96, 6.01, 20.01], [3.81, 1.53, 20.03], [0.05, 3.36, 20.14], [2.82, 3.51, 20.65], [4.93, 5.36, 20.73], [1.89, 0.87, 20.71], [0.94, 2.51, 21.89], [4.66, 1.61, 22.1], [0.53, 4.81, 22.85], [2.46, 5.91, 22.85], [3.6, 4.27, 23.9], [3.66, 1.92, 24.04], [1.21, 13.74, 23.95], [1.55, 6.74, 24.54], [5.44, 5.07, 24.75], [5.63, 2.41, 24.7], [0.37, 0.68, 25.82], [2.52, 0.21, 26.27], [3.4, 11.68, 6.74], [5.23, 12.67, 6.8], [0.39, 11.11, 7.79], [0.43, 8.69, 7.93], [4.37, 6.9, 8.08], [4.45, 13.62, 8.54], [2.34, 11.72, 8.57], [2.31, 9.38, 8.68], [3.39, 7.73, 9.75], [5.38, 8.89, 9.8], [0.86, 12.34, 10.76], [4.83, 11.26, 10.85], [3.83, 12.88, 11.95], [0.82, 8.4, 11.97], [2.92, 10.22, 12.08], [5.69, 10.38, 12.59], [1.93, 12.2, 12.71], [4.78, 7.73, 12.72], [3.79, 9.38, 13.84], [1.84, 8.29, 13.96], [3.28, 11.73, 14.75], [5.22, 12.81, 14.86], [0.35, 11.16, 15.98], [0.49, 8.77, 16.0], [4.26, 6.95, 16.11], [4.36, 13.66, 16.62], [2.25, 11.84, 16.74], [2.4, 9.44, 16.75], [3.39, 7.8, 17.87], [5.34, 8.88, 17.99], [0.9, 12.32, 18.77], [4.83, 11.23, 18.89], [3.83, 12.88, 20.01], [0.82, 8.4, 20.03], [2.92, 10.22, 20.14], [5.69, 10.38, 20.65], [1.96, 12.18, 20.76], [4.77, 7.7, 20.71], [3.74, 9.38, 21.93], [1.75, 8.34, 22.04], [3.36, 11.59, 22.73], [5.33, 12.67, 22.77], [0.39, 11.17, 23.97], [0.49, 8.93, 24.11], [4.29, 6.86, 24.13], [4.3, 13.55, 24.38], [2.46, 12.02, 24.8], [2.47, 9.46, 24.61], [3.24, 7.79, 25.78], [5.5, 8.49, 26.21], [4.78, 8.62, 45.06], [1.85, 9.17, 45.07], [3.48, 9.86, 44.17], [0.55, 7.95, 44.16], [2.3, 6.86, 43.44], [5.25, 6.36, 43.44], [0.76, 8.66, 42.27], [3.69, 9.13, 42.29], [5.35, 10.08, 41.53], [2.44, 7.71, 41.53], [4.11, 6.83, 40.7], [1.18, 6.37, 40.69], [2.54, 8.64, 39.67], [5.47, 9.13, 39.68], [1.28, 10.03, 38.86], [4.23, 7.74, 38.86], [0.05, 6.85, 38.04], [3.0, 6.35, 38.03], [4.38, 8.64, 37.0], [1.43, 9.13, 37.0], [3.11, 10.03, 36.18], [0.2, 7.74, 36.18], [1.89, 6.85, 35.36], [4.83, 6.35, 35.36], [0.34, 8.64, 34.32], [3.27, 9.13, 34.33], [4.95, 10.03, 33.5], [2.03, 7.74, 33.5], [3.72, 6.85, 32.69], [0.8, 6.35, 32.68], [2.18, 8.66, 31.66], [5.1, 9.1, 31.67], [0.88, 9.98, 30.83], [3.85, 7.77, 30.8], [5.5, 6.83, 29.94], [2.57, 6.37, 30.11], [3.93, 8.64, 28.87], [1.07, 9.1, 28.95], [2.7, 10.21, 28.21], [5.73, 7.66, 28.02], [1.5, 6.63, 27.34], [4.37, 6.15, 27.27], [4.82, 4.04, 45.06], [1.89, 4.59, 45.07], [3.52, 5.28, 44.17], [0.6, 3.37, 44.16], [2.35, 2.28, 43.44], [5.29, 1.78, 43.44], [0.8, 4.08, 42.27], [3.73, 4.55, 42.29], [5.39, 5.5, 41.53], [2.48, 3.13, 41.53], [4.15, 2.25, 40.7], [1.22, 1.79, 40.69], [2.59, 4.06, 39.67], [5.51, 4.56, 39.68], [1.32, 5.45, 38.86], [4.28, 3.16, 38.86], [0.09, 2.27, 38.04], [3.04, 1.77, 38.03], [4.42, 4.06, 37.0], [1.47, 4.56, 37.0], [3.15, 5.45, 36.18], [0.24, 3.16, 36.18], [1.93, 2.27, 35.36], [4.87, 1.77, 35.36], [0.39, 4.06, 34.32], [3.31, 4.56, 34.33], [4.99, 5.45, 33.5], [2.08, 3.16, 33.5], [3.76, 2.27, 32.69], [0.84, 1.77, 32.68], [2.17, 4.07, 31.66], [5.1, 4.55, 31.66], [0.87, 5.46, 30.85], [3.83, 3.15, 30.86], [5.52, 2.22, 30.1], [2.59, 1.79, 29.96], [4.02, 4.08, 29.04], [1.08, 4.49, 29.03], [2.79, 5.5, 28.32], [5.7, 3.07, 28.3], [1.35, 2.33, 27.26], [4.39, 1.99, 27.29], [4.74, 13.2, 45.06], [1.81, 13.75, 45.07], [3.56, 0.7, 44.17], [0.51, 12.53, 44.16], [2.26, 11.43, 43.44], [5.21, 10.94, 43.44], [0.72, 13.24, 42.27], [3.65, 13.71, 42.29], [5.44, 0.92, 41.53], [2.4, 12.29, 41.53], [4.06, 11.41, 40.7], [1.14, 10.95, 40.69], [2.5, 13.22, 39.67], [5.42, 13.71, 39.68], [1.36, 0.87, 38.86], [4.19, 12.32, 38.86], [0.01, 11.42, 38.04], [2.96, 10.93, 38.03], [4.34, 13.22, 37.0], [1.39, 13.71, 37.0], [3.2, 0.87, 36.18], [0.16, 12.32, 36.18], [1.84, 11.42, 35.36], [4.79, 10.93, 35.36], [0.3, 13.22, 34.32], [3.23, 13.71, 34.33], [5.03, 0.87, 33.5], [1.99, 12.32, 33.5], [3.68, 11.42, 32.69], [0.76, 10.93, 32.68], [2.13, 13.26, 31.67], [5.07, 13.68, 31.68], [0.97, 0.83, 30.81], [3.79, 12.37, 30.83], [5.42, 11.33, 30.04], [2.5, 10.99, 30.06], [3.96, 13.27, 28.97], [0.94, 13.68, 28.93], [2.82, 0.95, 28.07], [5.61, 12.13, 28.19], [1.31, 11.32, 27.25], [4.19, 11.08, 27.22]], "largest_force_eV_per_A": 0.052}, "notes_on_the_results": {"warnings": ["The joined cell has rearranged, moving an atom of O in Bi₂O₃ by 1.8 Å, and another search could end elsewhere.", "The comparison with measurements had no search of the whole zone, and took every spin–orbit shift from r²SCAN, so it doesn't test how the edges of Bi₂O₃ are found here."]}, "run_times": ["structure search with the learned potential PET-MAD and D3 (226 atoms): 898 s on 16 vCPUs (AMD EPYC).", "r²SCAN+rVV10 potentials and edges of a bulk crystal in our DFT code, 2 runs (6 to 20 atoms): 6 to 8 s each on 16 vCPUs (AMD EPYC, Intel Xeon).", "HSE06 band edges of a bulk crystal in our DFT code (20 atoms): 19 s on 60 vCPUs (Intel Xeon).", "HSE06 band edges of a bulk crystal in our DFT code (6 atoms): 5 s on 16 vCPUs (AMD EPYC).", "r²SCAN+rVV10 relaxation of a slab in our DFT code, 3 runs (100 to 226 atoms): 154 to 1,259 s each on 16 vCPUs (Intel Xeon).", "r²SCAN+rVV10 single point of a slab in our DFT code, 3 runs (100 to 226 atoms): 59 to 356 s each on 16 vCPUs (AMD EPYC, Intel Xeon).", "HSE06 band edges of Bi₂O₃, at listed points and over the zone, in our DFT code (20 atoms): 18 s on 16 vCPUs (AMD EPYC).", "HSE06 band edges of Bi₂O₃ over the zone, without and with spin–orbit coupling, each started from r²SCAN, in our DFT code (20 atoms): 169 s on 16 vCPUs (Intel Xeon).", "HSE06 band edges of SnO₂, at listed points and over the zone, in our DFT code (6 atoms): 7 s on 16 vCPUs (AMD EPYC)."]}